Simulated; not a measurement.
{"reaction": "BCl3 + AlH3 → BHCl2 + AlH2Cl", "what": "Exchange of ligands in the gas: Cl on B changes places with H on the Al of AlH3.", "about": "One reaction of two uncharged molecules in the gas. The first is a precursor for atomic layer or chemical vapour deposition, a fragment of one or the product of its earlier exchanges, and the other a co-reactant, etchant, by-product or radical that it may meet. Such reactions run where doses overlap, and are only analogues of those on a surface. The reaction was listed by rule, so the same pair may react faster in another way, and its molecules may never have been made. Each is taken as a monomer, though some, such as BH3 and many of Al's, dimerise. Formulas show which atoms are joined, and no multiple bonds.", "method": {"program": "PySCF 2.15.1, in Gaussian basis sets with density fitting. Elements beyond Kr have scalar-relativistic core potentials, and lighter ones no relativity.", "search": "The learned potential OrbMol-v2 searched each molecule's shapes, conformers and spins. It sought the path from random guesses with the bonds half made, and by drawing the free molecules together, and followed each saddle down on both sides. Isomers of one complex are taken to interconvert freely.", "structures": "The lowest few forms of each molecule and the lowest path's saddles were relaxed in ωB97X-D3(BJ), in def2-TZVP with def2-SVP on C and H. So were that path's intermediates, and the reactants' complex and the deepest one where the potential binds them by over 34 kJ/mol, in one whole spin. That functional also gave the harmonic vibrations (by finite differences), the dipoles, the Mayer bond orders and the Hirshfeld charges, whose free atoms are spherical, spin-restricted Hartree–Fock ones.", "energies": "Single points on those structures in def2-TZVPD, with no counterpoise correction. ωB97M-V is the main method, and each molecule has the spin that is lowest in it. Open shells are unrestricted, and so is a singlet saddle, pair's complex or molecule with a partly filled d shell, where ωB97X-D3(BJ) finds that lower. Those states were tested for stability only in that functional, from which the others start. The d⁰ molecules of Cr, Ru and Os were tested too, unless a doubt says otherwise, but are taken as open shells only where all four functionals prefer that by 8 kJ/mol or more, since exact exchange favours it. Other singlet molecules are restricted and untested. r²SCAN has no exact exchange, and usually puts barriers too low. Spin–orbit coupling is left out, but for the levels of free O, OH and halogen atoms, which are from separate first-order PBE0 runs in our DFT code.", "CCSD(T)": "On restricted Hartree–Fock orbitals with a frozen core, in def2-TZVPP, plus MP2's change on going to def2-QZVPP. It isn't extrapolated to a complete basis. Transition metals' outer s and p shells, and the d shells of Ga to Br and In to I, are correlated in these valence bases with no counterpoise correction, which overbinds their saddles and complexes (by up to 26 kJ/mol, or 39%, in a few tests in MP2).", "thermal_terms": "Ideal gases at 1 bar, of rigid rotors with unscaled harmonic vibrations, each in one conformer. The entropy of modes under about 100 cm⁻¹ is damped by Grimme's formula. All the methods share these terms.", "rates": "Transition-state theory from the free reactants over each saddle, with Eckart's tunnelling. That is in series with their meeting, as hard spheres 5 Å across, and with the products' parting, by detailed balance with such a meeting (or for a single product, with its falling apart at kT/h). They're forward rates, in the limit of high pressure, with any complex in a steady state. An error of 10 kJ/mol changes one eightfold at 300 °C. The shared entropies' error can be tenfold too, and isn't in the spread."}, "known_errors": ["Against measurements on small molecules, ωB97M-V missed three of our five marks. Its reaction enthalpies are off by 7 kJ/mol on average (8%) in 27 cases with no transition metal, which passed, and by 20 (24%) in 14 with one, which missed. Its 16 rates of abstraction are off threefold on average, which passed. Its 12 other rates are off twentyfold, and their changes between like cases by 106%, which missed. The worst are its only two of transition metals: Ti(NMe2)4 with NH3 is ten million times too slow, for no known reason, and Fe(CO)4 with H2, which changes spin, 20,000 times too fast. Its 20 activation energies are off by 7 kJ/mol (42%), which missed. In that order CCSD(T), which lacks that Ti case, is off by 6%, 16%, elevenfold, eightfold and 21%. Four more cases have no calculated rate. Nearly all the rates are of silanes and germanes, and none is of Mo, W, Ru, Rh or Ir, nor of an exchange between centres, a silylation, an addition to an oxo or a transfer of O.", "In 47 random cases with a rate, most of them small, a separate search from other random starts gave one over ten times higher in 1 (2%), by 300,000 times, and over ten times lower in 2.", "DFT refines only the potential's lowest saddle for a stage, unless that fails. "], "molecules": {"BCl3": {"spin": "singlet", "reacting_bonds": ["B–Cl 1.74 Å, order 1.33"], "charges_e": ["B +0.16"], "dipole_D": 0.0, "symmetry_number": 6}, "AlH3": {"spin": "singlet", "reacting_bonds": ["Al–H 1.59 Å, order 0.95"], "charges_e": ["Al +0.49"], "dipole_D": 0.0, "symmetry_number": 6}, "BHCl2": {"spin": "singlet", "reacting_bonds": ["B–H 1.19 Å, order 0.98"], "charges_e": ["B +0.16"], "dipole_D": 0.52, "symmetry_number": 2}, "AlH2Cl": {"spin": "singlet", "reacting_bonds": ["Al–Cl 2.10 Å, order 1.18"], "charges_e": ["Al +0.52"], "dipole_D": 1.3, "symmetry_number": 2}}, "reaction_enthalpy_at_298_K_kJ_mol": {"ωB97M-V": -89.5, "PW6B95-D3(BJ)": -90.2, "PBE0-D3(BJ)": -87.2, "r²SCAN-D4": -89.9, "CCSD(T)": -93.1, "range": "5.9 kJ/mol, 7% of their mean size", "signs": "agree"}, "of_which_zero_point_kJ_mol": 8.5, "reaction_entropy_at_298_K_J_mol_K": 24.2, "ωB97M-V_reaction_free_energy_at_1_bar_kJ_mol": {"100 °C": -98.5, "200 °C": -100.8, "300 °C": -103.0, "400 °C": -105.2}, "paths": [{"whole_spin": "singlet", "tries": 192, "path": "The lowest that one search found. A lower one may exist.", "another_search": "Those tries were in two searches, and the other's path is 1.7 powers of ten slower at 300 °C in ωB97M-V.", "stages": [{"no_barrier": "On the potential the free reactants can fall together into an intermediate with both the old and the new bonds with no barrier. ωB97X-D3(BJ) single points at 18 places on that approach, from +0 to -125 kJ/mol over those molecules in their lowest spins, show none over 4 kJ/mol, though one between two of them wouldn't show, and that functional and basis tend to bind more than ωB97M-V does."}, {"saddle_between": "an intermediate with both the old and the new bonds and the products' complex, by descents in DFT", "imaginary_mode_cm-1": "87i", "enthalpy_over_the_free_reactants_at_298_K_kJ_mol": {"ωB97M-V": -97.3, "PW6B95-D3(BJ)": -101.9, "PBE0-D3(BJ)": -102.9, "r²SCAN-D4": -105.3, "CCSD(T)": -95.9, "range": "9.4 kJ/mol, 9% of their mean size", "signs": "agree"}, "of_which_zero_point_kJ_mol": 13.8, "entropy_at_298_K_J_mol_K": -135.5, "parting": ["B–Cl 2.53 Å, order 0.27", "Al–H 1.93 Å, order 0.22"], "forming": ["B–H 1.23 Å, order 0.74", "Al–Cl 2.15 Å, order 0.95"], "other_bonds_between_the_two": ["B–Al 2.67 Å, order 0.14"], "charge_on_the_first_reactants_atoms_e": -0.1, "structure_Å": "Cl 0.00 0.00 0.00; B 1.13 -1.27 -0.35; Cl 3.31 0.01 -0.45; Cl 1.52 -2.53 0.79; Al 2.81 -0.81 -2.37; H 2.07 0.17 -3.35; H 3.52 -2.16 -2.74; H 1.25 -1.57 -1.53"}], "lowest_complexes_found": [{"what": "the products' complex", "enthalpy_over_the_free_reactants_at_298_K_kJ_mol": {"ωB97M-V": -192.3, "PW6B95-D3(BJ)": -199.9, "PBE0-D3(BJ)": -201.8, "r²SCAN-D4": -203.8, "range": "11.5 kJ/mol, 6% of their mean size", "signs": "agree"}, "entropy_at_298_K_J_mol_K": -128.9, "parting": ["B–Cl 3.86 Å, order 0.00", "Al–H 3.28 Å, order 0.00"], "forming": ["B–H 1.19 Å, order 0.99", "Al–Cl 2.08 Å, order 1.22"], "other_bonds_between_the_two": ["B–Al 2.43 Å, order 0.20", "B–H 1.27 Å, order 0.59", "Cl–Al 2.20 Å, order 0.78"], "charge_on_the_first_reactants_atoms_e": -0.24}, {"what": "an intermediate with both the old and the new bonds", "enthalpy_over_the_free_reactants_at_298_K_kJ_mol": {"ωB97M-V": -97.6, "PW6B95-D3(BJ)": -103.1, "PBE0-D3(BJ)": -107.9, "r²SCAN-D4": -106.0, "range": "10.3 kJ/mol, 10% of their mean size", "signs": "agree"}, "entropy_at_298_K_J_mol_K": -136.5, "parting": ["B–Cl 2.02 Å, order 0.67", "Al–H 1.79 Å, order 0.35"], "forming": ["B–H 1.27 Å, order 0.60", "Al–Cl 2.23 Å, order 0.74"], "other_bonds_between_the_two": ["B–Al 2.48 Å, order 0.19"], "charge_on_the_first_reactants_atoms_e": -0.13}]}], "rates": {"caution": "Some of these results are doubtful; see the notes after them.", "°C": [100, 200, 300, 400], "log10_rate_constant_cm3_per_molecule_and_s": {"ωB97M-V": [-9.3, -9.3, -9.3, -9.2], "PW6B95-D3(BJ)": [-9.3, -9.3, -9.3, -9.2], "PBE0-D3(BJ)": [-9.3, -9.3, -9.3, -9.2], "r²SCAN-D4": [-9.3, -9.3, -9.3, -9.2], "CCSD(T)": [-9.3, -9.3, -9.3, -9.2], "range": [0.0, 0.0, 0.0, 0.0]}, "ωB97M-V_log10_chance_per_collision": [0.0, 0.0, 0.0, 0.0], "ωB97M-V_limited_at_300_°C_by": "the reactants' meeting, so this is only a ceiling, and the need to line up can make the real rate far lower", "ωB97M-V_tunnelling_factor_at_the_highest_saddle": [1.0, 1.0, 1.0, 1.0], "notes_on_the_results": {"caution": ["The other search's path has a saddle, whose enthalpy in ωB97M-V is -21 kJ/mol over the free reactants, and gives a log10 rate constant of -11.0 at 300 °C. The path here may go through as narrow a pass, whose entropy its ceiling leaves out, so the real rate may be as low as that."]}}, "doubts": ["Some of these results are doubtful; see the notes after them."], "notes_on_the_results": {"doubts": ["Its highest saddle lies below the free reactants in electronic energy, where transition-state theory overstates the rate.", "The other search's path has a saddle, whose enthalpy in ωB97M-V is -21 kJ/mol over the free reactants, and gives a log10 rate constant of -11.0 at 300 °C. The path here may go through as narrow a pass, whose entropy its ceiling leaves out, so the real rate may be as low as that."]}, "run_times": ["search over shapes, conformers and spins, with the learned potential OrbMol-v2, 4 runs (4 atoms): 9 to 14 s each on 4 vCPUs (AMD EPYC, Intel Xeon).", "ωB97X-D3(BJ) relaxations and vibrations, and single points in four functionals, in PySCF, 4 runs (4 atoms): 15 to 66 s each on 4 vCPUs (AMD EPYC).", "search for a reaction's path, with the learned potential OrbMol-v2, 2 runs (8 atoms): 148 to 149 s each on 16 vCPUs (AMD EPYC, Intel Xeon).", "ωB97X-D3(BJ) saddle search and vibrations, and single points in four functionals, in PySCF, 3 runs (8 atoms): 371 to 1,069 s each on 8 vCPUs (AMD EPYC, Intel Xeon).", "ωB97X-D3(BJ) relaxation of a complex, its vibrations, and single points in four functionals, in PySCF, 4 runs (8 atoms): 165 to 386 s each on 8 vCPUs (AMD EPYC, Intel Xeon).", "CCSD(T) in a triple-zeta basis, and MP2 in that and a quadruple-zeta one, in PySCF, 3 runs (8 atoms): 207 to 440 s each on 8 vCPUs (AMD EPYC, Intel Xeon).", "ωB97X-D3(BJ) single points along a path, in PySCF (8 atoms): 171 s on 8 vCPUs (Intel Xeon).", "CCSD(T) in a triple-zeta basis, and MP2 in that and a quadruple-zeta one, in PySCF, 4 runs (4 atoms): 7 to 63 s each on 4 vCPUs (AMD EPYC)."]}